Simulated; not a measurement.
{"formula": "Zn4OF6", "space_group": "P4_2/nmc", "property": "effective masses", "method": {"name": "r²SCAN without spin–orbit coupling or phonons, as the bare bands' conductivity masses, averaged over each edge's carriers at 300 K", "program": "The DFT code and BoltzTraP2 26.3.1", "known_error": "We have no test on bands as narrow as its holes', whose masses depend strongly on the functional, and whose real carriers often hop as small polarons, while in our tests the electrons' masses of 12 semiconductors were 8% off HSE06's."}, "notes": ["A carrier's mass is the harmonic mean over directions.", "The distance to the next band is the least at one k-point, among the states within 0.1 eV of the edge.", "The remaining notes are on the crystal's structure and ground state.", "The gap of a halide in r²SCAN is typically 25 to 35% too narrow, by our tests."], "caution": "The crystal's structure or ground state is in some doubt; see the notes after the results.", "structure": {"origin_choice": 2, "cell": {"a": 6.864, "c": 5.067}, "sites": [["Zn", "8g", 0.25, 0.5067, 0.0523], ["O", "2a", 0.75, 0.25, 0.75], ["F", "4d", 0.25, 0.25, 0.3989], ["F", "8f", 0.5427, 0.4573, 0.25]], "relaxed_in": "r²SCAN", "starting_structure": "a guess, made by putting other elements into another crystal's structure, and relaxing or resizing it with learned potentials"}, "values": {"electron_mass_mₑ": 0.41, "electron_masses_by_direction_mₑ": {"in the ab plane": 0.4, "along c": 0.42}, "electron_density_of_states_mass_mₑ": 0.4, "effective_density_of_conduction_states_at_300_K_per_cm3": 6.4e+18, "conduction_bottom_at": "Γ", "distance_to_the_next_conduction_band_eV": 3.4, "hole_mass_mₑ": 4.0, "hole_masses_by_direction_mₑ": {"in the ab plane": 3.8, "along c": 4.4}, "hole_density_of_states_mass_mₑ": 8.0, "effective_density_of_valence_states_at_300_K_per_cm3": 5.7e+20, "valence_top_at": "M", "distance_to_the_next_valence_band_eV": 0.0}, "ground_state": {"method": "r²SCAN", "program": "dft", "energy_above_hull_meV_per_atom": 41, "magnetic_order": "none"}, "notes_on_the_results": {"notes": ["Two bands meet at the valence top.", "The remaining notes are on the crystal's structure and ground state.", "Learned potentials relaxed some other structures of this formula and put them higher, and DFT didn't calculate them, so one may still be lower."]}, "run_times": {"this_property": ["r²SCAN single point with band energies, 3 runs (22 atoms, 48 k-points): from 9 s (bands at 1 k-point) to 15 s (bands at 36 k-points) on 4 vCPUs (AMD EPYC), summing to 37 s.", "r²SCAN single point with band energies, 4 runs (22 atoms, 48 k-points): from 14 s (bands at 188 k-points) to 30 s (bands at 253 k-points) on 16 vCPUs (AMD EPYC), summing to 88 s.", "BoltzTraP2, band interpolation and Boltzmann transport (22 atoms, 7 bands, 456 irreducible k-points): 14 s on 4 vCPUs (Intel Xeon).", "Together these used 27 vCPU-minutes."]}}